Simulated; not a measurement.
{"formula": "FrLaZnSe3", "space_group": "Cmcm", "property": "relaxed structure and formation energy", "method": {"name": "r²SCAN+rVV10", "program": "dft", "known_error": "On compounds with a large volume per atom in our tests, it missed measured formation enthalpies by 0.06 eV per atom and volumes by 1.7% on average."}, "notes": ["A learned potential took the relaxation's first steps, and DFT finished it. No distortion of lower symmetry was looked for, except any that an order of spins or orbitals brings, so the crystal may be unstable against one.", "The values with spin–orbit coupling rest on a further run, with no atom moved. All the others leave it out.", "The hull is built from a list of measured and predicted phases of these elements, in the same method. Most of those were relaxed by a learned potential and then loosely by DFT, which in a few left the potential's cell as it was.", "A label such as Se1 counts that element's sites, in the structure's order.", "Our list of phases has no other structure of this formula, so none was compared.", "Nearly all the compounds of Fr from which the hull is built are copies of like elements' compounds, so a missing competing phase is likelier than usual.", "Francium has no stable isotope, so this crystal is radioactive.", "The gap in r²SCAN+rVV10 is typically 20 to 30% too narrow, by our tests.", "With spin–orbit coupling a gap in r²SCAN+rVV10 is usually too narrow, so it needn't be nearer the real one than the gap without."], "values": {"formation_energy_eV_per_atom": -1.655, "energy_above_hull_meV_per_atom": 0, "band_gap_eV": 2.49, "gap_is_direct": true, "least_direct_gap_eV": 2.49, "density_g_per_cm3": 5.57, "volume_Å3_per_atom": 32.98, "magnetic_order": "none", "formation_energy_with_spin_orbit_eV_per_atom": -1.655, "band_gap_with_spin_orbit_eV": 2.39, "least_direct_gap_with_spin_orbit_eV": 2.39, "dimensions_of_bonding": 3, "is_polar": false, "nearest_neighbours_Å": {"Zn–Se": 2.43, "La–Se": 2.98, "Fr–Se": 3.7}, "neighbours": {"Fr": "8 Se (2 at 3.70, 4 at 3.74 and 2 at 4.12 Å) and 2 Zn at 4.13 Å", "La": "6 Se (2 at 2.98 and 4 at 3.00 Å) [LaSe₆ octahedron, angles 86 to 94°]", "Zn": "4 Se (2 at 2.43 and 2 at 2.62 Å) [ZnSe₄ tetrahedron, angles 107 to 117°]", "Se1": "2 Zn at 2.62 Å (111° apart), 2 La at 2.98 Å and 2 Fr at 3.70 Å", "Se2": "1 Zn at 2.43 Å, 2 La at 3.00 Å and 3 Fr (2 at 3.74 and 1 at 4.12 Å)"}, "shortest_distances_of_other_pairs_Å": {"La–Zn": 3.65}, "lowest_mixture_of_other_formulas": [{"formula": "Fr2Zn3Se4", "space_group": "Ibam", "share_of_atoms": 0.5, "formation_energy_eV_per_atom": -1.077, "structure_is_by_analogy": true}, {"formula": "La2Se3", "space_group": "Pnma", "share_of_atoms": 0.278, "formation_energy_eV_per_atom": -2.356, "structure_is_by_analogy": true}, {"formula": "FrLaSe2", "space_group": "R-3m", "share_of_atoms": 0.222, "formation_energy_eV_per_atom": -2.053, "structure_is_by_analogy": true}], "energy_above_that_mixture_meV_per_atom": -6}, "structure": {"cell": {"a": 4.314, "b": 16.018, "c": 11.452}, "sites": [["Fr", "4c", 0, 0.2609, 0.25], ["La", "4a", 0, 0, 0], ["Zn", "4c", 0, 0.5413, 0.25], ["Se", "4c", 0, 0.9485, 0.25], ["Se", "8f", 0, 0.3796, 0.5688]], "relaxed_in": "r²SCAN+rVV10", "before_relaxation": {"source": "a guess, made by putting other elements into another crystal's structure, with its cell estimated from like compounds, by learned potentials and a fit to DFT's volumes", "space_group": "Cmcm", "cell": {"a": 4.353, "b": 16.159, "c": 11.587}, "sites": [["Fr", "4c", 0, 0.2597, 0.25], ["La", "4a", 0, 0, 0], ["Zn", "4c", 0, 0.5389, 0.25], ["Se", "4c", 0, 0.9473, 0.25], ["Se", "8f", 0, 0.3797, 0.5705]]}}, "notes_on_the_results": {"notes": ["Through its 6 Se, La shares edges with 2 La and 4 Zn, and corners with 2 La (La–Se–La 148°). Through its 4 Se, Zn shares edges with 4 La, and corners with 2 Zn (Zn–Se–Zn 111°). That count leaves out Fr.", "The formation energy is relative to bcc Fr (a calculated form, as the solid has never been made), double hcp La, hcp Zn and trigonal Se.", "The relaxed crystal is itself among the listed phases, one built by analogy with a form of CsSmZnSe₃.", "No moments survive from a start with parallel spins.", "The band gap is direct, at Γ."]}, "run_times": {"relaxation_and_ground_state": ["The learned potential PET-MAD, first guess at the structure, which DFT may not use (12 atoms): 12 s on 4 vCPUs (Intel Xeon).", "r²SCAN+rVV10 single point, 3 runs (12 atoms): from 42 s (20 k-points) to 1.8 min (24 k-points, spin-polarised) on 4 vCPUs (Intel Xeon), summing to 4.1 min.", "r²SCAN+rVV10 relaxation (12 atoms, 24 k-points, 6 steps): 3.5 min on 4 vCPUs (Intel Xeon).", "r²SCAN+rVV10 single point with band energies (12 atoms, 24 k-points, bands at 49 k-points): 21 s on 16 vCPUs (Intel Xeon).", "r²SCAN+rVV10 single point with band energies (12 atoms, 24 k-points, bands at 4 k-points): 43 s on 4 vCPUs (Intel Xeon).", "r²SCAN+rVV10+SOC single point with band energies, 2 runs (12 atoms, 20 k-points): 79 s (bands at 7 k-points) and 25 min (with a search for the band edges over many further k-points) on 16 vCPUs (Intel Xeon).", "Together these used 7.8 vCPU-hours."]}}